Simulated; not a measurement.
{"property": "local vibrational modes of a defect", "host": "wurtzite GaN", "formula": "GaN", "defect": "Be on a site of Ga paired with Sc on a site of Ga", "symbol": "Be_Ga–Sc_Ga", "charge": "0", "space_group_of_the_host": "P6_3mc", "series": ["Local modes of Be on a site of Ga paired with another defect, in wurtzite GaN", "Local modes of Be_Ga–Sc_Ga in wurtzite GaN, by charge", "Local modes of Be_Ga–Sc_Ga(0) across hosts"], "method": "Every value is calculated by DFT, and not measured, in the plane-wave PAW program VASP 6.6.1, and is in the meta-GGA r²SCAN unless it's under another method's name. The cell has 72 sites, on the lattice of r²SCAN in our DFT code, with one mean-value k-point, a cutoff of 500 eV and the PAW files Be, Ga_d_GW, N_GW_new and Sc_sv_GW. Each run began with a rough one in PBEsol. The form and spin that it starts from were the lowest at this charge in HSE06, in a search of many sites, shapes and spins in our DFT code, on an earlier build, in which this charge is stable for some Fermi levels. That leaves out states whose carrier spreads into the host's bands. Such a search misses a lower form in about 4% of cases. r²SCAN relaxed that start, and moved the light atom (Be#1) by ±0.02 Å along three axes. The other force constants began as the perfect supercell's in r²SCAN, with guessed springs for new bonds. Those that a local mode needs were then calculated, by further moves along it, until at least 95% of it lay along calculated moves. That analysis is by our own code. To compare methods, the screened hybrid HSE06 and the GGAs PBEsol and RPBE were each set to relax the defect in that cell, and to move it there along the highest of those modes, up to three (only the highest of a degenerate set), allowing for a small change in their shape. All keep that one lattice. Each method's own would change its values. There is no dispersion term, spin–orbit coupling, temperature or zero-point expansion of the lattice.", "lab_check": "For modes of heavier atoms, r²SCAN passed a check against 45 measured lines in semiconductors, with none in an oxide. It found no mode for one. Its harmonic values of the rest were 2.0% off on average and 9% at worst, and its changes between defects in one host were 8% off, with the right sign in 269 of the 270 that were over 3%. HSE06 was about 2% off, and PBEsol and RPBE 3 to 4% too low. Over both H and heavier atoms, 45 isotope shifts were 4.6% off. Most of the measured lines were read in abstracts, reviews and tables, and no mode in a gap of the host's bands was among them.", "known_error": "In 95 defects in oxides, nitrides and other crystals with wide gaps, a cell of about twice this size changed local modes by 0.5% on average and 2.6% at most, but for one that relaxed otherwise. A 2×2×2 k-mesh changed those of about 120 defects by 0.2% on average and 3% at most. Harder PAW files at 950 eV changed 115 defects' modes by 0.5% on average and 7% at most. Moving every atom changed three defects' by at most 0.2%. A mode near a band's edge can count as local in one cell and not in another, and one can be missed if it's weakly localised, above all in a gap, or if it lies mostly on a displaced neighbour. Under 1,000 cm⁻¹ HSE06's values, which come from its forces, are now and then rough. ", "definitions": "A local mode here lies outside the perfect crystal's phonon bands (over 1% above their top, or in a gap and 2.5% clear of them), and has at least 30% of its kinetic energy on the light atoms and their neighbours. The defect's other atoms may have modes of their own, which are given apart, and only where they were calculated and lie over 2% above the bands. The point group is that of the atoms within about 3 Å of the defect, to 0.05 Å. Modes that it makes degenerate are given as one, at their mean, since the cell's shape and its k-points can split them, and can lower the point group too. Wavenumbers are harmonic unless they're called anharmonic, and are for each element's commonest isotope. Whether a mode shows in infrared absorption or Raman scattering isn't calculated. A light atom's force constants and own wavenumbers are with every other atom held, along its three principal axes, and aren't lines of a spectrum. Its quartiles are those of the wavenumbers among which its kinetic energy along that axis is shared once all atoms move. Inside the host's bands these are rough, since they rest mostly on the perfect crystal's force constants, and are no sharp lines. A small v is a vacancy.", "notes": ["In the search this charge was not stable in r²SCAN, so it may not occur in equilibrium.", "PBEsol has no values, as by our test it relaxed to another structure, or put the unpaired electrons elsewhere.", "RPBE has no values, as by our test it relaxed to another structure, or put the unpaired electrons elsewhere."], "structure_in_r²SCAN": {"shape": "One Sc lies on a 4-fold site of Ga, with 4 N at 2.06 to 2.09 Å. One Be lies 0.46 Å from a 4-fold site of Ga, with 3 N at 1.67 to 1.71 Å. Those two atoms are 3.25 Å apart.", "point_group": "Cs", "atoms_Å": {"Be#1": "0.000 0.000 0.000", "N#2": "-0.003 -0.286 1.650", "N#3": "-1.480 0.453 -0.711", "N#4": "1.486 0.441 -0.710", "Sc#5": "0.005 -2.224 2.364", "N#6": "0.002 -2.491 -0.793"}, "largest_force_left_eV/Å": 0.001}, "electrons_in_r²SCAN": {"net_spin_μB": 1, "moments_in_the_atoms'_spheres_μB": {"N#6": 0.54}, "least_gap_within_one_spin_at_the_k_point_eV": 0.71, "energies_of_other_net_spins_above_it_unrelaxed_eV": {"3 μB": 3.62}}, "top_of_the_host's_phonon_bands_in_r²SCAN": "742 cm⁻¹, from the force constants of a perfect cell of 156 sites. Those lack the long-range field of the longest longitudinal optical waves, which may lie higher, or in a gap. Without that field a gap among the optical bands can also close, and a mode in it then isn't listed.", "local_modes": [{"r²SCAN_wavenumber_cm⁻¹": 803, "degeneracy": 1, "lies": "8% above the host's phonon bands", "shares_of_its_kinetic_energy": {"Be#1": 0.57, "N#2": 0.19, "N#3": 0.06, "N#4": 0.04}, "moves_for_a_longest_of_1": {"Be#1": "-0.10 0.29 -0.95", "N#2": "0.01 -0.09 0.45", "N#3": "0.10 -0.06 0.24", "N#4": "-0.02 -0.05 0.22"}, "changes_of_bonds_with_those_moves": {"Be#1–N#2": 1.44, "Be#1–N#3": -0.76, "Be#1–N#4": -0.51}, "direction_of_Be#1's_move": "18° from the c axis", "isotopes_in_r²SCAN": [{"change": "¹⁵N in place of ¹⁴N at N#2", "wavenumber_cm⁻¹": 799, "shift_cm⁻¹": -4.6}], "by_method_cm⁻¹": {"r²SCAN": 803, "HSE06": 817}, "methods'_range_as_%_of_their_mean": 1.7}, {"r²SCAN_wavenumber_cm⁻¹": 788, "degeneracy": 1, "lies": "6% above the host's phonon bands", "shares_of_its_kinetic_energy": {"Be#1": 0.52, "N#4": 0.13, "N#3": 0.13, "N#2": 0.04}, "moves_for_a_longest_of_1": {"Be#1": "-0.99 -0.02 0.10", "N#2": "0.22 0.00 -0.06", "N#3": "0.39 0.00 0.10", "N#4": "0.38 0.00 -0.13"}, "changes_of_bonds_with_those_moves": {"Be#1–N#2": -0.16, "Be#1–N#3": -1.19, "Be#1–N#4": 1.3}, "direction_of_Be#1's_move": "84° from the c axis", "by_method_cm⁻¹": {"r²SCAN": 788, "HSE06": 802}, "methods'_range_as_%_of_their_mean": 1.8}, {"r²SCAN_wavenumber_cm⁻¹": 459, "degeneracy": 1, "lies": "in the gap between the host's phonon bands, from 342 to 538 cm⁻¹", "shares_of_its_kinetic_energy": {"N#4": 0.29, "Be#1": 0.23, "N#3": 0.22, "N#2": 0.03}, "moves_for_a_longest_of_1": {"Be#1": "-0.98 -0.21 0.01", "N#2": "-0.30 -0.02 0.05", "N#3": "-0.71 0.28 -0.11", "N#4": "-0.77 -0.43 0.15", "N#6": "-0.02 -0.06 -0.03"}, "direction_of_Be#1's_move": "90° from the c axis", "by_method_cm⁻¹": {"r²SCAN": 459, "HSE06": 459}, "methods'_range_as_%_of_their_mean": 0.1}, {"r²SCAN_wavenumber_cm⁻¹": 456, "degeneracy": 1, "lies": "in the gap between the host's phonon bands, from 342 to 538 cm⁻¹", "shares_of_its_kinetic_energy": {"Be#1": 0.37, "N#3": 0.16, "N#2": 0.11, "N#4": 0.09, "Sc#5": 0.07, "N#6": 0.04}, "moves_for_a_longest_of_1": {"Be#1": "0.11 -0.97 0.23", "N#2": "0.04 -0.07 0.42", "N#3": "0.28 -0.42 0.18", "N#4": "-0.10 -0.34 0.15", "Sc#5": "0.00 0.17 -0.09", "N#6": "0.00 -0.24 -0.11"}, "direction_of_Be#1's_move": "77° from the c axis"}, {"r²SCAN_wavenumber_cm⁻¹": 449, "degeneracy": 1, "lies": "in the gap between the host's phonon bands, from 342 to 538 cm⁻¹", "shares_of_its_kinetic_energy": {"Be#1": 0.43, "N#2": 0.24, "N#6": 0.06, "N#4": 0.04, "N#3": 0.04}, "moves_for_a_longest_of_1": {"Be#1": "0.02 -0.67 -0.74", "N#2": "0.00 -0.20 -0.57", "N#3": "-0.08 -0.04 -0.22", "N#4": "0.12 -0.02 -0.22", "N#6": "0.00 -0.27 -0.11"}, "direction_of_Be#1's_move": "42° from the c axis", "isotopes_in_r²SCAN": [{"change": "¹⁵N in place of ¹⁴N at N#2", "wavenumber_cm⁻¹": 445, "shift_cm⁻¹": -4.4}]}], "light_atoms_in_r²SCAN": [{"atom": "Be#1", "neighbours_Å": {"N#2": 1.674, "N#3": 1.703, "N#4": 1.705}, "principal_axes": [{"axis": "0.08 -0.30 0.95", "force_constant_eV/Å²": 15.9, "own_wavenumber_cm⁻¹": 692, "quartiles_cm⁻¹": [460, 800, 800]}, {"axis": "1.00 0.01 -0.08", "force_constant_eV/Å²": 15.0, "own_wavenumber_cm⁻¹": 673, "quartiles_cm⁻¹": [460, 790, 790]}, {"axis": "-0.01 -0.95 -0.30", "force_constant_eV/Å²": 7.19, "own_wavenumber_cm⁻¹": 466, "quartiles_cm⁻¹": [450, 450, 460]}]}], "bonds_by_method_Å": {"mean from Be#1 to N#2, N#3 and N#4": {"r²SCAN": 1.694, "HSE06": 1.695}}, "host_crystal": {"primitive_cell_Å": ["3.1839 0.0000 0.0000", "-1.5920 2.7574 0.0000", "0.0000 0.0000 5.1846"], "supercell_matrices": {"72 sites": [[-2, 1, 1], [2, -1, 1], [3, 3, 1]]}}, "run_times": ["r²SCAN relaxation, force constants and local modes, in VASP, in the small cell (72 atoms): 5,347 s on 16 vCPUs (AMD EPYC).", "HSE06 relaxation and displacements, in VASP, in the small cell (72 atoms): 8,746 s on 32 vCPUs (AMD EPYC).", "PBEsol relaxation and displacements, in VASP, in the small cell (72 atoms): 1,887 s on 16 vCPUs (Intel Xeon).", "RPBE relaxation and displacements, in VASP, in the small cell (72 atoms): 2,063 s on 16 vCPUs (AMD EPYC).", "r²SCAN single point at another spin, in VASP, in the small cell (72 atoms): 242 s on 16 vCPUs (Intel Xeon)."]}